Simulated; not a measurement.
{"property": "nucleation of a metal on a surface: a small cluster, flat against heaped", "metal": "Nb", "atoms": 4, "substrate": "bare ZrN(100)", "series": ["Nb clusters on bare ZrN(100), by the number of atoms", "Clusters of 4 atoms on bare ZrN(100), by the metal", "Clusters of 4 Nb atoms, by the substrate"], "slab": "The slab was cut from the bulk crystal, with 4 atomic layers. The lowest 2 are held at the bulk's places. Its cell has 104 atoms. ", "method": "Plane-wave PAW DFT, with a dipole correction, a 3×3 k-mesh and 0.15 eV of Gaussian smearing, from which the energies are extrapolated to none. r²SCAN+rVV10 (cutoff 510 eV) chose the structures. RPBE (510 eV) and PBEsol (510 eV) relaxed those again wherever they give a value, with no wider search. All are on r²SCAN+rVV10's lattice. In the DFT code each final energy had a search for lower electronic states with collinear spins, which doesn't try every magnetic order. There is no spin–orbit, zero-point or thermal term, and no vibrations were calculated. The free atom is in each method's lowest state, which needn't be the real atom's.", "search": "The learned potentials PET-MAD-S v1.6.0 and PET-OMat-S v1.0.0 (with D3) and a third one relaxed 450 random, grown and altered starts, and any that split or came within 4.3 Å of its periodic image was dropped. r²SCAN+rVV10 at 450 eV on a 2×2 k-mesh shifted off Γ began to relax 11 of their low structures, and went on with 3, of which 2 had the full settings. A potential also chose some of the relaxations' steps, but every structure here ends on DFT's own forces (at most 0.06 eV/Å, or 0.08 in the other relaxed methods).", "definitions": "A cluster is heaped if an atom sits on top of others, or stands over 1.2 Å above one and clearly further from the slab, so an upright one counts. Any other is called flat, and can be tilted, puckered or even three-dimensional. Either may be a saddle. One under which a bond of the slab has parted counts apart, as reacted. Reactions, alloying and defects weren't searched for. But for their difference, the energies are of the lower of flat and heaped, and a positive binding is a gain.", "known_errors": "This method missed our own marks against measurements. In r²SCAN+rVV10, dimers' binding on metals had a median error of 47% (0.09 eV; always guessing the measured median gives 34%), too strong in 6 of 14, with the right sign in 10 of 11 changes over 0.1 eV. Lone atoms' binding, nearly all on metals, had a median error of 26% (0.53 eV; always guessing the measured median gives 15%), too strong in 21 of 26, with the right sign in 48 of 62 changes over 0.1 eV. Whether the flat cluster of six is the lower gave the observed wetting in 50 of 59 pairs, and wrongly said 'wets' in 9 and 'does not wet' in 0, while guessing that metals alone are wetted gets 50. No nitride, silica or passivated face was among these. A search of twice the effort from another seed, on 25 random pairs of this sort, ended over 0.1 eV lower for 8 of 129 structures and as much higher for 1 (by at most 1.2 eV, or 11% of that one's binding against free atoms). It found 6 forms that the first hadn't, and missed 3. With a denser mesh (and a metal one layer thicker) or a wider sheet, the binding per atom of 12 clusters of four against free atoms moved by at most 0.09 eV (2%). Heaped less flat moved by at most 0.11 eV (10% of its mean size), but for one case whose new search missed the lowest heap, by 2.0 eV.", "doubts": ["Some of these results are doubtful; see the notes after them."], "energies_eV": {"heaped less flat, for the whole cluster (positive if flat is lower)": {"r²SCAN+rVV10": 3.12, "RPBE": 2.49, "PBEsol": 3.27}, "binding per atom, against lone adatoms": {"r²SCAN+rVV10": 1.55, "RPBE": 1.58, "PBEsol": 1.76}, "binding of the last atom, against a lone adatom": {"r²SCAN+rVV10": 2.92, "RPBE": 3.0, "PBEsol": 3.32}, "energy per atom over the bulk metal": {"r²SCAN+rVV10": 1.34, "RPBE": 1.39, "PBEsol": 1.39}, "binding per atom, against free atoms": {"r²SCAN+rVV10": 5.42, "RPBE": 5.0, "PBEsol": 6.32}, "binding against two clusters, of 2 and 2 atoms": {"r²SCAN+rVV10": 2.38, "RPBE": 2.2, "PBEsol": 2.44}}, "agreement_on_the_sign": {"heaped less flat, for the whole cluster (positive if flat is lower)": "all 3 methods agree", "binding per atom, against lone adatoms": "all 3 methods agree"}, "structures_in_r²SCAN+rVV10": {"surface_cell_ang": [[11.67, 0.0], [0.0, 11.67]], "flat": {"shape": "planar", "raised_atoms": 0, "distances_between_neighbours_ang": [2.58, 2.58, 2.58, 2.58, 3.11], "each_atom's_nearest_in_the_slab_ang": ["N 2.20", "N 2.09", "N 2.20", "N 2.09"], "heights_over_the_clean_slab's_highest_atom_but_H_ang": [2.04, 1.94, 2.04, 1.94], "largest_move_of_a_slab_atom_but_H_ang": 0.15, "bader_charge_e": 0.06, "atoms'_Hirshfeld_moments_muB": [0.8, 0.4, 0.8, 0.4], "moment_of_the_cell_muB": 3.2, "work_function_eV": 3.44, "binding_within_the_cluster_lifted_off_and_frozen_eV": 9.84, "binding_of_that_frozen_cluster_to_the_slab_eV": 11.84, "distance_to_its_periodic_image_ang": 7.7, "atoms_from_its_middle_ang": ["Nb -0.31 1.52 0.05", "Nb -2.02 -0.41 -0.05", "Nb 0.31 -1.52 0.05", "Nb 2.02 0.41 -0.05"], "nearest_slab_atoms_ang": ["N -2.26 -0.46 -2.12", "N 2.27 0.46 -2.12", "N -0.45 2.24 -2.03", "N 0.45 -2.24 -2.03", "Zr 0.00 0.00 -2.19", "Zr -1.84 -2.76 -2.01", "Zr 1.84 2.76 -2.01", "Zr -2.76 1.83 -2.01", "Zr 2.76 -1.83 -2.01", "Zr -4.53 -0.92 -2.07", "Zr 4.53 0.92 -2.07"]}, "heaped": {"shape": "three-dimensional", "raised_atoms": 1, "distances_between_neighbours_ang": [2.17, 2.55, 2.81, 2.81, 2.85, 2.85], "each_atom's_nearest_in_the_slab_ang": ["Zr 4.42", "N 2.09", "Zr 2.87", "N 2.09"], "heights_over_the_clean_slab's_highest_atom_but_H_ang": [4.3, 2.02, 2.67, 2.02], "largest_move_of_a_slab_atom_but_H_ang": 0.18, "bader_charge_e": -0.07, "atoms'_Hirshfeld_moments_muB": [1.1, 0.2, -0.6, 0.2], "moment_of_the_cell_muB": 0.8, "work_function_eV": 3.3, "binding_within_the_cluster_lifted_off_and_frozen_eV": 10.94, "binding_of_that_frozen_cluster_to_the_slab_eV": 7.62, "distance_to_its_periodic_image_ang": 8.9, "atoms_from_its_middle_ang": ["Nb 0.09 0.13 1.55", "Nb -1.54 -0.02 -0.73", "Nb 0.88 1.32 -0.08", "Nb 0.57 -1.43 -0.73"], "nearest_slab_atoms_ang": ["N 0.82 -1.68 -2.79", "N -1.86 0.11 -2.79", "Zr 0.43 0.64 -2.83", "Zr -1.51 -2.26 -2.79", "Zr -2.32 2.39 -2.78", "Zr 3.11 -1.22 -2.78", "Zr 1.28 -3.96 -2.80", "N -0.08 2.87 -2.89", "N 2.69 1.04 -2.89", "Zr -4.16 -0.35 -2.80"]}}, "lone_adatom": {"binding_against_the_free_atom_eV": {"r²SCAN+rVV10": 3.87, "RPBE": 3.42, "PBEsol": 4.56}, "in_r²SCAN+rVV10": {"each_atom's_nearest_in_the_slab_ang": ["N 1.97"], "heights_over_the_clean_slab's_highest_atom_but_H_ang": [1.82], "largest_move_of_a_slab_atom_but_H_ang": 0.15, "bader_charge_e": -0.22, "atoms'_Hirshfeld_moments_muB": [0.0], "moment_of_the_cell_muB": 0.0, "work_function_eV": 2.49}}, "free_atom's_unpaired_electrons": {"r²SCAN+rVV10": 5.0, "RPBE": 5.0, "PBEsol": 5.0}, "bulk_metal_cohesive_energy_eV": {"r²SCAN+rVV10": 6.76, "RPBE": 6.39, "PBEsol": 7.7}, "clean_slab_in_r²SCAN+rVV10": {"work_function_eV": 2.29}, "other_runs": "Those of the lone adatom, the clean slab and the other references are in this pair's record of two atoms, and each smaller cluster's in its own.", "notes_on_the_results": {"doubts": ["The program questioned the state or energy of the heaped cluster in r²SCAN+rVV10 (density_in_vacuum), the heaped cluster in RPBE (density_in_vacuum) and the free atom in PBEsol (fractionally_occupied_shell)."]}, "run_times": ["relaxations with a learned potential, and not DFT, 4 runs (108 atoms): 1 to 16 s each on one shared H100.", "search for a cluster's structures on the learned potential PET-MAD-S v1.6.0 (108 atoms): 451 s on 8 vCPUs (AMD EPYC).", "search for a cluster's structures on the learned potential PET-OMat-S v1.0.0 (108 atoms): 376 s on 8 vCPUs (AMD EPYC).", "r²SCAN+rVV10 points of a first look at a cluster, in the DFT code, 5 runs (108 atoms): 11 to 14 s each on one H100.", "r²SCAN+rVV10 points of a first look at a cluster (first steps chosen on PET-MAD-S v1.6.0, corrected to them), in the DFT code, 3 runs (108 atoms): 21 to 31 s each on one H100.", "r²SCAN+rVV10 points of a first look at a cluster (first steps chosen on PET-OMat-S v1.0.0, corrected to them), in the DFT code, 3 runs (108 atoms): 22 to 33 s each on one H100.", "r²SCAN+rVV10 points that relax a cluster (first steps chosen on PET-OMat-S v1.0.0, corrected to them), in the DFT code (108 atoms): 30 s on one H100.", "r²SCAN+rVV10 points that relax a cluster, with the search for lower states (first steps chosen on PET-OMat-S v1.0.0, corrected to them), in the DFT code (108 atoms): 207 s on one H100.", "r²SCAN+rVV10 points that relax a cluster, with the search for lower states (first steps chosen on PET-MAD-S v1.6.0, corrected to them), in the DFT code (108 atoms): 185 s on one H100.", "RPBE points that relax a cluster, with the search for lower states (first steps chosen on PET-OMat-S v1.0.0, corrected to them), in the DFT code (108 atoms): 81 s on one H100.", "PBEsol points that relax a cluster, with the search for lower states (first steps chosen on PET-OMat-S v1.0.0, corrected to them), in the DFT code (108 atoms): 76 s on one H100.", "r²SCAN+rVV10 single points of a cluster lifted off its slab, with the search for lower states, in the DFT code, 2 runs (4 atoms): 24 to 36 s each on one H100.", "RPBE points that relax a cluster, with the search for lower states (first steps chosen on PET-MAD-S v1.6.0, corrected to them), in the DFT code (108 atoms): 79 s on one H100.", "PBEsol points that relax a cluster, with the search for lower states (first steps chosen on PET-MAD-S v1.6.0, corrected to them), in the DFT code (108 atoms): 60 s on one H100."]}